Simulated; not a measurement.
{"series": "Reactions with BH3 in the gas: exchange of ligands, by its B–H, at a precursor's CH3O", "what_changes": "the precursor, which may be a fragment of one or the product of its earlier exchanges, and may never have been made", "about": "These values are gathered from the members' own records, and the series may have further members that aren't given here. A pair of members is compared in the methods that have both. The methods disagree on it if two put it in opposite orders, each by more than any stated margin, and it's otherwise too close to tell if one is within that margin. Signs are counted likewise. A percentage is null where the mean size is within the margin. Agreement between methods doesn't show that they're right.", "quantities": [{"quantity": "the reaction's enthalpy at 298 K, in kJ/mol", "methods_and_checks": ["Single points in def2-TZVPD in PySCF, on ωB97X-D3(BJ) structures (or in a few cases ωB97X-V's) that the learned potential OrbMol-v2 proposed, with harmonic thermal terms. Each is one reaction of free molecules in the gas, which was listed by rule, and the pair may react faster in another way. Against measurements on small molecules, ωB97M-V missed three of our five marks. Its reaction enthalpies are off by 7 kJ/mol on average (8%) in 27 cases with no transition metal, which passed, and by 20 (24%) in 14 with one, which missed. Its 16 rates of abstraction are off threefold on average, which passed. Its 12 other rates are off twentyfold, and their changes between like cases by 106%, which missed. The worst are its only two of transition metals: Ti(NMe2)4 with NH3 is ten million times too slow, for no known reason, and Fe(CO)4 with H2, which changes spin, 20,000 times too fast. Its 20 activation energies are off by 7 kJ/mol (42%), which missed. In that order CCSD(T), which lacks that Ti case, is off by 6%, 16%, elevenfold, eightfold and 21%. Four more cases have no calculated rate. Nearly all the rates are of silanes and germanes, and none is of Mo, W, Ru, Rh or Ir, nor of an exchange between centres, a silylation, an addition to an oxo or a transfer of O."], "members": [{"member": "Hf(CH3O)4 + BH3 → HfH(CH3O)3 + BH2OCH3", "note": "Its own record has doubts.", "ωB97M-V": 1.1, "PW6B95-D3(BJ)": 1.2, "PBE0-D3(BJ)": 0.6, "r²SCAN-D4": 4.5}, {"member": "HfH(CH3O)3 + BH3 → HfH2(CH3O)2 + BH2OCH3", "note": "Its own record has doubts.", "ωB97M-V": 25.9, "PW6B95-D3(BJ)": 26.1, "PBE0-D3(BJ)": 25.5, "r²SCAN-D4": 30.2}, {"member": "HfH2(CH3O)2 + BH3 → HfH3(CH3O) + BH2OCH3", "note": "Its own record has doubts.", "ωB97M-V": 47.1, "PW6B95-D3(BJ)": 46.7, "PBE0-D3(BJ)": 46.2, "r²SCAN-D4": 51.2}, {"member": "HfH3(CH3O) + BH3 → HfH4 + BH2OCH3", "note": "Its own record has doubts.", "ωB97M-V": 66.8, "PW6B95-D3(BJ)": 65.9, "PBE0-D3(BJ)": 65.4, "r²SCAN-D4": 70.8}, {"member": "Nb(CH3O)5 + BH3 → NbH(CH3O)4 + BH2OCH3", "ωB97M-V": -40.4, "PW6B95-D3(BJ)": -42.4, "PBE0-D3(BJ)": -42.8, "r²SCAN-D4": -32.7}, {"member": "Si(OCH3)4 + BH3 → SiH(OCH3)3 + BH2OCH3", "note": "Its own record has doubts.", "ωB97M-V": -32.9, "PW6B95-D3(BJ)": -40.3, "PBE0-D3(BJ)": -39.9, "r²SCAN-D4": -35.4}, {"member": "SiH(OCH3)3 + BH3 → SiH2(OCH3)2 + BH2OCH3", "note": "Its own record has doubts.", "ωB97M-V": -35.5, "PW6B95-D3(BJ)": -42.0, "PBE0-D3(BJ)": -42.1, "r²SCAN-D4": -37.5}, {"member": "SiH2(OCH3)2 + BH3 → SiH3OCH3 + BH2OCH3", "note": "Its own record has doubts.", "ωB97M-V": -41.6, "PW6B95-D3(BJ)": -48.0, "PBE0-D3(BJ)": -48.0, "r²SCAN-D4": -44.8}, {"member": "SiH3OCH3 + BH3 → SiH4 + BH2OCH3", "note": "Its own record has doubts.", "ωB97M-V": -71.8, "PW6B95-D3(BJ)": -77.4, "PBE0-D3(BJ)": -77.5, "r²SCAN-D4": -75.3}, {"member": "Ta(CH3O)5 + BH3 → TaH(CH3O)4 + BH2OCH3", "ωB97M-V": -28.2, "PW6B95-D3(BJ)": -31.7, "PBE0-D3(BJ)": -32.7, "r²SCAN-D4": -24.9}, {"member": "TaH(CH3O)4 + BH3 → TaH2(CH3O)3 + BH2OCH3", "note": "Its own record has doubts.", "ωB97M-V": -7.6, "PW6B95-D3(BJ)": -10.8, "PBE0-D3(BJ)": -10.6, "r²SCAN-D4": -4.5}, {"member": "TaH2(CH3O)3 + BH3 → TaH3(CH3O)2 + BH2OCH3", "note": "Its own record has doubts.", "ωB97M-V": -16.7, "PW6B95-D3(BJ)": -14.4, "PBE0-D3(BJ)": -15.0, "r²SCAN-D4": -1.4}, {"member": "TaH3(CH3O)2 + BH3 → TaH4(CH3O) + BH2OCH3", "note": "Its own record has doubts.", "ωB97M-V": 52.4, "PW6B95-D3(BJ)": 50.8, "PBE0-D3(BJ)": 49.1, "r²SCAN-D4": 52.9}], "agreement": {"margin": 4.0, "all methods": {"on_each_member's_sign": {"agree": 11, "disagree": 0, "too_close_to_tell": 2}, "on_each_pair's_order": {"agree": 72, "disagree": 1, "too_close_to_tell": 5}}, "PW6B95-D3(BJ) against ωB97M-V": {"on_each_member's_sign": {"agree": 12, "disagree": 0, "too_close_to_tell": 1}, "on_each_pair's_order": {"agree": 73, "disagree": 0, "too_close_to_tell": 5}, "mean_difference": -2.68, "mean_absolute_difference_as_percent_of_the_mean_size": 8.6, "mean_absolute_difference_in_changes_between_members_as_percent_of_their_mean_size": 7.3}, "PBE0-D3(BJ) against ωB97M-V": {"on_each_member's_sign": {"agree": 12, "disagree": 0, "too_close_to_tell": 1}, "on_each_pair's_order": {"agree": 73, "disagree": 0, "too_close_to_tell": 5}, "mean_difference": -3.11, "mean_absolute_difference_as_percent_of_the_mean_size": 9.4, "mean_absolute_difference_in_changes_between_members_as_percent_of_their_mean_size": 6.7}, "r²SCAN-D4 against ωB97M-V": {"on_each_member's_sign": {"agree": 11, "disagree": 0, "too_close_to_tell": 2}, "on_each_pair's_order": {"agree": 72, "disagree": 1, "too_close_to_tell": 5}, "mean_difference": 2.65, "mean_absolute_difference_as_percent_of_the_mean_size": 12.2, "mean_absolute_difference_in_changes_between_members_as_percent_of_their_mean_size": 11.4}}}, {"quantity": "the enthalpy of the fastest path's highest saddle over the free reactants at 298 K, in kJ/mol", "methods_and_checks": ["Single points in def2-TZVPD in PySCF, on ωB97X-D3(BJ) structures (or in a few cases ωB97X-V's) that the learned potential OrbMol-v2 proposed, with harmonic thermal terms. Each is one reaction of free molecules in the gas, which was listed by rule, and the pair may react faster in another way. Against measurements on small molecules, ωB97M-V missed three of our five marks. Its reaction enthalpies are off by 7 kJ/mol on average (8%) in 27 cases with no transition metal, which passed, and by 20 (24%) in 14 with one, which missed. Its 16 rates of abstraction are off threefold on average, which passed. Its 12 other rates are off twentyfold, and their changes between like cases by 106%, which missed. The worst are its only two of transition metals: Ti(NMe2)4 with NH3 is ten million times too slow, for no known reason, and Fe(CO)4 with H2, which changes spin, 20,000 times too fast. Its 20 activation energies are off by 7 kJ/mol (42%), which missed. In that order CCSD(T), which lacks that Ti case, is off by 6%, 16%, elevenfold, eightfold and 21%. Four more cases have no calculated rate. Nearly all the rates are of silanes and germanes, and none is of Mo, W, Ru, Rh or Ir, nor of an exchange between centres, a silylation, an addition to an oxo or a transfer of O."], "members": [{"member": "Si(OCH3)4 + BH3 → SiH(OCH3)3 + BH2OCH3", "note": "Its own record has doubts.", "ωB97M-V": 6.5, "PW6B95-D3(BJ)": -5.3, "PBE0-D3(BJ)": -6.5, "r²SCAN-D4": -5.1}, {"member": "SiH(OCH3)3 + BH3 → SiH2(OCH3)2 + BH2OCH3", "note": "Its own record has doubts.", "ωB97M-V": -5.6, "PW6B95-D3(BJ)": -17.8, "PBE0-D3(BJ)": -21.0, "r²SCAN-D4": -17.4}, {"member": "SiH2(OCH3)2 + BH3 → SiH3OCH3 + BH2OCH3", "note": "Its own record has doubts.", "ωB97M-V": -14.0, "PW6B95-D3(BJ)": -25.8, "PBE0-D3(BJ)": -31.2, "r²SCAN-D4": -26.1}, {"member": "SiH3OCH3 + BH3 → SiH4 + BH2OCH3", "note": "Its own record has doubts.", "ωB97M-V": -7.3, "PW6B95-D3(BJ)": -18.4, "PBE0-D3(BJ)": -24.0, "r²SCAN-D4": -18.6}], "agreement": {"margin": 4.0, "all methods": {"on_each_member's_sign": {"agree": 3, "disagree": 1}, "on_each_pair's_order": {"agree": 5, "disagree": 0, "too_close_to_tell": 1}}, "PW6B95-D3(BJ) against ωB97M-V": {"on_each_member's_sign": {"agree": 3, "disagree": 1}, "on_each_pair's_order": {"agree": 5, "disagree": 0, "too_close_to_tell": 1}, "mean_difference": -11.7, "mean_absolute_difference_as_percent_of_the_mean_size": 140.4, "mean_absolute_difference_in_changes_between_members_as_percent_of_their_mean_size": 5.2}, "PBE0-D3(BJ) against ωB97M-V": {"on_each_member's_sign": {"agree": 3, "disagree": 1}, "on_each_pair's_order": {"agree": 5, "disagree": 0, "too_close_to_tell": 1}, "mean_difference": -15.6, "mean_absolute_difference_as_percent_of_the_mean_size": 186.5, "mean_absolute_difference_in_changes_between_members_as_percent_of_their_mean_size": 22.0}, "r²SCAN-D4 against ωB97M-V": {"on_each_member's_sign": {"agree": 3, "disagree": 1}, "on_each_pair's_order": {"agree": 5, "disagree": 0, "too_close_to_tell": 1}, "mean_difference": -11.7, "mean_absolute_difference_as_percent_of_the_mean_size": 140.1, "mean_absolute_difference_in_changes_between_members_as_percent_of_their_mean_size": 4.1}}}]}